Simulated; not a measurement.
{"formula": "Ni2RhSe4", "space_group": "Imma", "property": "orbital make-up of the electronic states", "method": {"name": "r²SCAN, with Löwdin's projections of the states", "program": "our DFT code", "known_error": "In our tests on 61 crystals, our DFT code and VASP agreed within 0.05 eV on a centre and 1 point on a share nine times in ten, but another choice of orbitals often changes a share by 10 to 60% of itself, and typically moves a centre by 0.1 eV, or by 0.3 for an early metal's d and 0.7 for a metal's p."}, "notes": ["Our DFT code projects the states on free atoms' orbitals, made orthogonal by Löwdin's method, and our own script averages over energy, so counts and shares are approximate.", "A shell's centre is the mean energy of the middle 80% of its filled states, over all its element's atoms, and its marks are the means around their 10% and 90% points. Its count includes its share of the bonds, so a formally empty shell has one too.", "Energies are from the Fermi level, and states are counted down to −12 eV, or −17 for Se 4p. A shell may have gaps between its marks, so its centre is a mean and needn't be a level. Weight in a distant band can pull a mark far out, and the centre too.", "Densities of states are of both spins, and are converged to about 5%, except beside narrow peaks and in dips. Those at the Fermi level are averaged over about 0.1 eV, so beside a steep edge they take in its tail.", "The rest of the states lies in shells that aren't named, such as most elements' outer s, or in no orbital, as between the atoms. Most metals' empty p shells aren't projected on, so their neighbours' counts and shares take in part of that weight.", "These states are calculated without spin–orbit coupling, which would split Se 4p.", "The remaining notes are on the crystal's structure and ground state.", "Without a U, r²SCAN can turn an insulating sulfide or selenide with moments into a metal, as r²SCAN did GaV₄S₈ in our tests, though most such metals had no gap in HSE06 either."], "caution": "The crystal's structure or ground state is in some doubt; see the notes after the results.", "structure": {"cell": {"a": 7.093, "b": 7.154, "c": 10.064}, "sites": [["Ni", "4c", 0.25, 0.25, 0.25], ["Ni", "4e", 0, 0.25, 0.6261], ["Rh", "4a", 0, 0, 0], ["Se", "8h", 0, 0.0166, 0.2461], ["Se", "8i", 0.2393, 0.25, 0.0103]], "relaxed_in": "r²SCAN", "starting_structure": "a guess, made by putting other elements into another crystal's structure, and relaxing or resizing it with learned potentials"}, "values": {"filled_shells": {"Ni 3d": {"electrons_per_atom": 8.7, "centre_eV": -2.25, "lower_mark_eV": -4.3, "upper_mark_eV": -0.9}, "Rh 4d": {"electrons_per_atom": 8.0, "centre_eV": -2.87, "lower_mark_eV": -5.4, "upper_mark_eV": -1.1}, "Se 4p": {"electrons_per_atom": 4.4, "centre_eV": -4.0, "lower_mark_eV": -6.1, "upper_mark_eV": -1.1}}, "states_at_the_fermi_level_per_eV_per_atom": 0.48, "mean_states_per_eV_per_atom_in_ranges_from_the_fermi_level": {"−1.5 to 0 eV": 0.75, "−0.3 to 0 eV": 0.52, "0 to 0.3 eV": 0.5, "0 to 1.5 eV": 0.53}, "shares_at_the_fermi_level_percent": {"Se 4p": 50, "Ni 3d": 33, "Rh 4d": 12, "the rest": 5}, "states_at_the_fermi_level_per_eV_per_atom_of_its_element": {"Ni 3d": 0.56, "Rh 4d": 0.39, "Se 4p": 0.42}}, "ground_state": {"method": "r²SCAN", "program": "our DFT code", "energy_above_hull_meV_per_atom": 0, "magnetic_order": "ferrimagnetic"}, "notes_on_the_results": {"notes": ["Within 1.5 eV of the Fermi level the density of states, per eV and atom and averaged over about 0.1 eV, is highest (1.39) at the lower end of that range. Within 1.5 eV of the Fermi level it is lowest (0.41) at the upper end of that range.", "The remaining notes are on the crystal's structure and ground state.", "Learned potentials relaxed some other structures of this formula and put them higher, and DFT didn't calculate them, so one may still be lower.", "DFT often gives a metal weak moments that the real one lacks, so this one's may not be real."]}, "run_times": {"this_property": ["Our DFT code, r²SCAN single point with density of states (14 atoms, 7×7×7 k-mesh, 13×13×13 k-mesh for the density of states, spin-polarised): 2.9 min on 16 vCPUs (AMD EPYC)."]}}